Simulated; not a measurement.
{"material": "I4/mcm RbN₃(001) on Imma Zn₂SnO₄(001) [spinel (100)]", "family": "junctions of semiconductors and insulators", "design": {"substrate": "Zn2SnO4", "film": "RbN3", "fit": 1}, "method": "One abrupt interface between two stoichiometric slabs in vacuum, at 0 K, with the film strained to the substrate. Indices are on the axes of each space group's standard setting. Each crystal was relaxed beforehand in r²SCAN+rVV10 in VASP. The learned potential PET-MAD ranked its faces and endings, and with D3 chose the arrangement, and but for magnetic metals and some other magnets set the film's thinning and inner displacements and each slab's far face, which DFT holds as they are. r²SCAN+rVV10 in our DFT code (PAW, 480 eV, dipole correction) relaxed up to 6 Å on each side of the interface, and the same atoms of each slab alone, for up to three pairs of endings. The values are those of the pair with the highest work of separation less the cost of its two cuts, which is the potential's less what the bare slabs gain in DFT. Band edges are those of the unstrained bulk crystals in HSE06, plus any spin–orbit shift from r²SCAN in VASP, lined up by the atoms' potentials in each slab's middle, and followed to the interface along any field there.", "check_against_measurements": {"summary": "The valence offsets were compared with published measurements on 103 pairs, whatever face was measured, and the conduction offsets on 40, many of them derived from measured gaps. They were 0.91 and 0.93 eV off (root mean square). Half of the valence offsets were within 0.38 eV, but 19 missed by over 1 eV, and the worst by 3.9 eV. Sorted afterwards, those with a face that is said to be made neutral by a partly filled plane, or with a warning of a field, did no better than predicting no change, and those with a gap of over 6 eV were about 1.2 eV off. The work and the dipole are unchecked. About a fifth of the library was added after this comparison: most of its magnets, ordered alloys and semimetals, every crystal of over 24 atoms, and those with Pr, Nd or a noble gas.", "properties": {"valence offset": {"bar": "missed, with a mean error in a change of 0.92 eV, against a bar of 0.35 and 1.76 for predicting no change", "least_change_taken_as_resolved": "0.95 eV"}, "conduction offset": {"bar": "missed, with a mean error in a change of 0.70 eV, against a bar of 0.35 and 1.42 for predicting no change", "least_change_taken_as_resolved": "0.95 eV"}}}, "known_limit": "Our DFT code often warns that a k-mesh, which is shifted off Γ, lacks the crystal's symmetry. For 107 bulk crystals with that warning, the HSE06 gaps were within 0.1 eV of VASP's. Its effect on the slabs is untested.", "warnings": ["Zn₂SnO₄ is a small ordered cell, which stands for a crystal whose mixed atoms are usually disordered. Its gap and band edges may differ from a random one's by a few tenths of an eV.", "Nothing tests how far the two crystals would react in time, or whether this interface could be grown. Other faces, endings or oxygen contents can give very different values."], "caution": "Some of these results are doubtful; see the notes after them.", "substrate": {"formula": "Zn2SnO4", "space_group": "Imma", "lattice_lengths_A": [5.984, 6.236, 8.66], "face": "(001)", "cells_in_the_ending": 1, "outer_planes_before_relaxing": "Sn₂O₄, Zn at 1.2 Å, Zn₂O₄ at 2.2 Å", "on_the_relaxed_bare_face": "each element's outermost atom lies at a depth of 0.0 Å for O, 0.2 Å for Sn and 1.2 Å for Zn", "hse06_gap_eV": 2.82, "r2scan_rvv10_gap_without_spin_orbit_coupling_eV": 1.53, "spin_orbit_coupling_included": true, "bare_ionisation_energy_eV": 6.77, "bare_electron_affinity_eV": 3.96}, "film": {"formula": "RbN3", "space_group": "I4/mcm", "lattice_lengths_A": [6.255, 6.255, 7.357], "face": "(001)", "cells_in_the_ending": 1, "outer_planes_before_relaxing": "Rb, N₆ at 1.8 Å (the cut goes through a plane of Rb₂, and leaves it partly filled, with Rb)", "on_the_relaxed_bare_face": "each element's outermost atom lies at a depth of 0.0 Å for Rb and 0.5 Å for N", "note": "The lattice lengths are the unstrained crystal's, and the bare levels the strained film's.", "hse06_gap_eV": 5.56, "r2scan_rvv10_gap_without_spin_orbit_coupling_eV": 4.67, "spin_orbit_coupling_included": true, "bare_ionisation_energy_eV": 4.13, "bare_electron_affinity_eV": -1.43}, "fit": "1 cell of RbN₃(001) on 1 of Zn₂SnO₄(001), with [100] along [100], in 37.3 Å² and 124 atoms; the film is strained by −0.3% and −4.3% in the plane and +2.6% along its normal", "values": {"valence_offset_eV": -0.32, "conduction_offset_eV": 2.43, "work_of_separation_J_per_m2": 1.05, "shortest_distance_across_A": 2.3, "interface_dipole_eV": -2.96, "alignment": "straddling (type I), with the lower conduction edge in Zn₂SnO₄ and the higher valence edge in Zn₂SnO₄"}, "standard_errors": {}, "definitions": {"valence_offset_eV": "The film's valence edge less the substrate's.", "conduction_offset_eV": "The film's conduction edge less the substrate's.", "work_of_separation_J_per_m2": "The energy to part the interface into two relaxed slabs, with the film still strained.", "shortest_distance_across_A": "The shortest distance between an atom of the substrate and one of the film.", "interface_dipole_eV": "How far joining raises the film's levels against the substrate's, from where a common vacuum level puts them."}, "search": ["the learned potential PET-MAD, with D3's dispersion, relaxed 32 placings of 4 pairs of endings, and has a work of separation of 0.96 J/m² for this one", "Zn₂SnO₄ ends, before relaxing and in one cell of its face, in Sn₂O₄, Zn at 1.2 Å, Zn₂O₄ at 2.2 Å", "RbN₃ ends, before relaxing and in one cell of its face, in Rb, N₆ at 1.8 Å (the cut goes through a plane of Rb₂, and leaves it partly filled, with Rb)", "Zn₂SnO₄'s indices are on its ordered cell's axes, and its (001) is the (100) face of its parent spinel"], "other_endings": ["in the same DFT with Zn₂SnO₄ ending in Zn, Zn₂O₄ at 0.9 Å, Zn at 1.9 Å, which ranks 0.31 J/m² behind: valence offset +0.56 eV, conduction offset +3.30 eV, dipole −1.83 eV and work of separation 0.74 J/m², with a bare ionisation energy of 6.52 eV for Zn₂SnO₄ and N–Zn nearest across (its joined cell's furthest atom, of N, moved 1.57 Å; less sure, for a rearranged joined cell, a rearranged bare slab and a slab that may have changed form)", "in the same DFT with Zn₂SnO₄ ending in Zn, Zn₂O₄ at 0.9 Å, Zn at 1.9 Å and RbN₃ ending in N₃, Rb₂ at 1.8 Å (the cut goes through a plane of N₆, and leaves it partly filled, with N₃), which ranks 0.45 J/m² behind: valence offset +1.30 eV, conduction offset +4.05 eV, dipole +1.77 eV and work of separation 0.60 J/m², with a bare ionisation energy of 6.52 eV for Zn₂SnO₄, a bare ionisation energy of 6.98 eV for RbN₃ and N–Zn nearest across (its joined cell's furthest atom, of Rb, moved 1.71 Å; less sure, for a rearranged joined cell, a rearranged bare slab and a slab that may have changed form)"], "bonding": "shortest distance across 2.30 Å (N–Sn, the film's atom first); contacts within 1.17 times their covalent radii and 0.7 Å of both atoms' shortest: N–Sn 2.7 per nm² at 2.30 Å, Rb–O 10.7 per nm² at 2.69–2.87 Å, Rb–Zn 2.7 per nm² at 3.38 Å", "structure": {"cell_A": [[5.984, 0.0, 0.0], [0.0, 6.236, 0.0], [0.0, 0.0, 57.6]], "symbols": "Zn O O Zn Zn O O Zn O O Sn Sn O O Zn O O Zn Zn O O Zn O O Sn Sn O O Zn O O Zn Zn O O Zn O O Sn Sn O O Zn O O Zn Zn O O Zn O O Sn Sn O O Zn O O Zn Zn O O Zn O O Sn Sn O O Zn O O Zn Zn O O Zn O O Sn Sn O O Rb N N N N N N Rb Rb N N N N N N Rb Rb N N N N N N Rb Rb N N N N N N Rb Rb N N N N N N Rb", "substrate_atoms": 84, "positions_from_the_learned_potential_A": [[2.98, 4.68, 6.63], [5.98, 0.12, 6.88], [5.98, 2.99, 6.88], [1.31, 1.56, 7.02], [4.67, 1.56, 7.02], [2.99, 2.91, 7.07], [2.99, 0.2, 7.07], [5.98, 4.68, 7.75], [1.61, 1.56, 9.18], [4.38, 1.56, 9.18], [2.99, 3.1, 9.18], [2.99, 0.02, 9.18], [4.35, 4.68, 9.11], [1.63, 4.68, 9.11], [0.0, 1.56, 10.38], [2.99, 3.23, 11.21], [2.99, 6.12, 11.21], [4.49, 4.68, 11.31], [1.5, 4.68, 11.31], [0.0, 6.13, 11.44], [0.0, 3.22, 11.44], [2.99, 1.56, 12.25], [4.59, 4.68, 13.47], [1.4, 4.68, 13.47], [0.0, 0.0, 13.47], [0.0, 3.12, 13.47], [1.4, 1.56, 13.48], [4.59, 1.56, 13.48], [2.99, 4.68, 14.7], [0.0, 0.11, 15.51], [0.0, 3.01, 15.51], [1.5, 1.56, 15.64], [4.49, 1.56, 15.64], [2.99, 3.01, 15.77], [2.99, 0.11, 15.77], [0.0, 4.68, 16.58], [1.59, 1.56, 17.8], [4.39, 1.56, 17.8], [2.99, 3.12, 17.8], [2.99, 0.0, 17.8], [4.39, 4.68, 17.81], [1.59, 4.68, 17.81], [0.0, 1.56, 19.03], [2.99, 3.22, 19.84], [2.99, 6.13, 19.84], [4.49, 4.68, 19.97], [1.5, 4.68, 19.97], [0.0, 6.13, 20.1], [0.0, 3.22, 20.1], [2.99, 1.56, 20.91], [4.59, 4.68, 22.13], [1.4, 4.68, 22.13], [0.0, 0.0, 22.13], [0.0, 3.12, 22.13], [1.4, 1.56, 22.14], [4.59, 1.56, 22.14], [2.99, 4.68, 23.36], [0.0, 0.11, 24.17], [0.0, 3.01, 24.17], [1.5, 1.56, 24.3], [4.49, 1.56, 24.3], [2.99, 3.01, 24.43], [2.99, 0.11, 24.43], [0.0, 4.68, 25.24], [1.6, 1.57, 26.44], [4.38, 1.56, 26.43], [2.99, 3.13, 26.45], [2.99, 6.23, 26.47], [4.38, 4.68, 26.47], [1.6, 4.68, 26.47], [5.98, 1.58, 27.65], [2.99, 3.23, 28.49], [2.99, 6.14, 28.51], [4.48, 4.66, 28.66], [1.5, 4.66, 28.65], [5.98, 6.13, 28.65], [5.98, 3.2, 28.73], [3.0, 1.59, 29.55], [4.67, 4.68, 30.8], [1.35, 4.68, 30.75], [0.01, 0.01, 30.67], [0.01, 3.1, 30.79], [1.38, 1.53, 30.79], [4.62, 1.53, 30.81], [1.71, 5.77, 50.97], [4.68, 5.77, 49.29], [1.69, 2.65, 49.34], [5.51, 0.37, 49.32], [3.85, 4.94, 49.26], [0.91, 3.53, 49.36], [2.46, 1.76, 49.32], [4.68, 2.64, 47.49], [1.67, 5.75, 47.37], [1.67, 2.63, 45.43], [4.67, 5.74, 45.43], [2.26, 3.65, 45.43], [1.08, 1.61, 45.43], [3.68, 0.14, 45.43], [5.66, 5.12, 45.42], [1.67, 5.75, 43.45], [4.66, 2.63, 43.63], [4.66, 5.75, 41.65], [1.68, 2.63, 41.65], [5.25, 0.53, 41.65], [4.07, 4.73, 41.65], [0.68, 3.25, 41.66], [2.67, 2.0, 41.65], [4.67, 2.63, 39.67], [1.67, 5.75, 39.86], [1.64, 2.62, 37.77], [4.67, 5.74, 37.89], [2.44, 3.49, 37.79], [0.86, 1.75, 37.76], [3.83, 0.32, 37.9], [5.51, 4.92, 37.89], [1.73, 5.76, 35.96], [4.57, 2.65, 35.81], [5.39, 5.9, 33.96], [1.05, 2.71, 33.66], [0.16, 6.2, 33.1], [4.68, 5.64, 34.85], [0.08, 3.06, 33.07], [1.96, 2.35, 34.3], [2.97, 6.09, 32.43]], "relaxed_positions_A": [[2.98, 4.68, 6.63], [5.98, 0.12, 6.88], [5.98, 2.99, 6.88], [1.31, 1.56, 7.02], [4.67, 1.56, 7.02], [2.99, 2.91, 7.07], [2.99, 0.2, 7.07], [5.98, 4.68, 7.75], [1.61, 1.56, 9.18], [4.38, 1.56, 9.18], [2.99, 3.1, 9.18], [2.99, 0.02, 9.18], [4.35, 4.68, 9.11], [1.63, 4.68, 9.11], [0.0, 1.56, 10.38], [2.99, 3.23, 11.21], [2.99, 6.12, 11.21], [4.49, 4.68, 11.31], [1.5, 4.68, 11.31], [0.0, 6.13, 11.44], [0.0, 3.22, 11.44], [2.99, 1.56, 12.25], [4.59, 4.68, 13.47], [1.4, 4.68, 13.47], [0.0, 0.0, 13.47], [0.0, 3.12, 13.47], [1.4, 1.56, 13.48], [4.59, 1.56, 13.48], [2.99, 4.68, 14.7], [0.0, 0.11, 15.51], [0.0, 3.01, 15.51], [1.5, 1.56, 15.64], [4.49, 1.56, 15.64], [2.99, 3.01, 15.77], [2.99, 0.11, 15.77], [0.0, 4.68, 16.58], [1.59, 1.56, 17.8], [4.39, 1.56, 17.8], [2.99, 3.12, 17.8], [2.99, 0.0, 17.8], [4.39, 4.68, 17.81], [1.59, 4.68, 17.81], [0.0, 1.56, 19.03], [2.99, 3.22, 19.84], [2.99, 6.13, 19.84], [4.49, 4.68, 19.97], [1.5, 4.68, 19.97], [0.0, 6.13, 20.1], [0.0, 3.22, 20.1], [2.99, 1.56, 20.91], [4.59, 4.68, 22.13], [1.4, 4.68, 22.13], [0.0, 0.0, 22.13], [0.0, 3.12, 22.13], [1.4, 1.56, 22.14], [4.59, 1.56, 22.14], [2.99, 4.68, 23.36], [0.0, 0.11, 24.17], [0.0, 3.01, 24.17], [1.5, 1.56, 24.3], [4.49, 1.56, 24.3], [2.99, 3.01, 24.43], [2.99, 0.11, 24.43], [0.0, 4.68, 25.24], [1.6, 1.56, 26.44], [4.38, 1.56, 26.44], [2.99, 3.12, 26.45], [2.99, 6.23, 26.46], [4.39, 4.67, 26.47], [1.6, 4.67, 26.47], [5.98, 1.57, 27.63], [2.99, 3.22, 28.49], [2.99, 6.13, 28.51], [4.48, 4.65, 28.64], [1.5, 4.65, 28.63], [5.98, 6.12, 28.65], [5.98, 3.19, 28.74], [3.0, 1.58, 29.54], [4.66, 4.68, 30.8], [1.33, 4.68, 30.76], [0.0, 0.0, 30.66], [0.0, 3.1, 30.78], [1.38, 1.53, 30.81], [4.61, 1.53, 30.83], [1.73, 5.78, 50.89], [4.7, 5.78, 49.21], [1.71, 2.66, 49.27], [5.53, 0.38, 49.25], [3.87, 4.95, 49.18], [0.93, 3.54, 49.29], [2.48, 1.77, 49.24], [4.7, 2.65, 47.41], [1.69, 5.76, 47.29], [1.69, 2.64, 45.35], [4.69, 5.75, 45.35], [2.28, 3.66, 45.35], [1.1, 1.62, 45.35], [3.7, 0.14, 45.36], [5.68, 5.12, 45.34], [1.69, 5.76, 43.37], [4.68, 2.64, 43.56], [4.68, 5.76, 41.58], [1.7, 2.64, 41.58], [5.27, 0.54, 41.58], [4.09, 4.74, 41.58], [0.7, 3.26, 41.58], [2.69, 2.01, 41.57], [4.69, 2.64, 39.6], [1.69, 5.76, 39.78], [1.67, 2.63, 37.75], [4.69, 5.75, 37.87], [2.46, 3.5, 37.79], [0.88, 1.75, 37.7], [3.85, 0.34, 37.88], [5.53, 4.92, 37.84], [1.76, 5.74, 35.94], [4.59, 2.64, 35.79], [5.4, 5.95, 34.0], [1.02, 2.8, 33.7], [0.18, 6.2, 33.14], [4.65, 5.71, 34.88], [0.05, 3.06, 33.08], [1.94, 2.55, 34.38], [2.96, 6.04, 32.42]], "largest_force_eV_per_A": 0.065}, "notes_on_the_results": {"warnings": ["RbN₃'s bare levels, and so the dipole, are those of its partly filled plane, and may be far from a real surface's. So may the line-up, where the crystals hardly bond.", "The joined cell has rearranged, moving an atom of N in RbN₃ by 1.4 Å, and another search could end elsewhere.", "Alone, the slab of RbN₃ has rearranged, moving an atom of N by 1.7 Å. Its bare levels are that slab's, and the work is measured against it.", "In the joined cell, through much of the slab of RbN₃, some distances between neighbours have changed by about 0.4 Å beyond any strain, so it may no longer have the structure that is named."]}, "run_times": ["structure search with the learned potential PET-MAD and D3 (124 atoms): 376 s on 16 vCPUs (AMD EPYC).", "r²SCAN+rVV10 potentials and edges of a bulk crystal in our DFT code, 2 runs (8 to 14 atoms): 7 to 10 s each on 16 vCPUs (AMD EPYC).", "HSE06 band edges of a bulk crystal in our DFT code, 2 runs (8 to 14 atoms): 7 to 15 s each on 16 vCPUs (AMD EPYC).", "r²SCAN+rVV10 relaxation of a slab in our DFT code (124 atoms): 1,121 s on 16 vCPUs (Intel Xeon).", "r²SCAN+rVV10 single point of a slab in our DFT code, 7 runs (40 to 124 atoms): 28 to 142 s each on 16 vCPUs (AMD EPYC, Intel Xeon).", "r²SCAN+rVV10 relaxation of a slab in our DFT code, 6 runs (40 to 124 atoms): 57 to 327 s each on 16 vCPUs (AMD EPYC, Intel Xeon)."]}